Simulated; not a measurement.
{"material": "P6₃/mmc Cr₂AlC(0001) on I-42m Cu₂ZnGeSe₄(103)", "family": "metals on semiconductors and insulators", "design": {"substrate": "Cu2ZnGeSe4", "film": "Cr2AlC", "fit": 1}, "method": "One abrupt interface between two stoichiometric slabs in vacuum, at 0 K, with the film strained to the substrate. Each crystal was relaxed beforehand in r²SCAN+rVV10 in VASP. The learned potential PET-MAD ranked its faces and endings, and with D3 chose the arrangement, and but for a ferromagnet set the film's thinning and inner displacements and each slab's far face, which DFT holds as they are. r²SCAN+rVV10 in our DFT code (PAW, 480 eV, dipole correction) relaxed up to 6 Å on each side of the interface, and the same atoms of each slab alone, for up to three pairs of endings. The values are those of the pair with the highest work of separation less what its two cuts cost in the potential. Band edges are those of the unstrained bulk crystals in HSE06, plus any spin–orbit shift from r²SCAN in VASP, lined up by the atoms' potentials in each slab's middle, and followed to the interface along any field there.", "check_against_measurements": {"summary": "The barriers were compared with published measurements on 249 pairs, whatever face was measured and with a pair's two barriers related by its measured gap, and were 0.45 eV off for electrons and 0.53 for holes (root mean square), with the largest misses on wide gaps. Their differences between two substrates under one metal beat predicting none, though for electrons only narrowly without the gaps of over 5 eV, but those between two metals on one substrate didn't: they were 0.44 eV off against 0.38, though 70% of those measured at 0.2 eV or more had the right sign. The works were compared with those of 62 pairs, mostly from liquid drops on ceramics or glass and then raised by 28% (the median by which the solid metals' calculated surface energies exceed their liquids' measured surface tensions), and were 0.76 J/m² too high on average, most of all on nitrides, SiC and diamond, and their differences were worse than predicting none (1.04 against 0.54 J/m²). The dipole is unchecked. Where two metals' barriers were calculated to differ by 0.65 eV or more, the measured difference was typically a third of that, so a ranking of metals is the calculation's, and may not hold in real contacts. The 25 electron barriers that were calculated at 0.6 eV or less, with 1.5 eV or more for holes, were 0.5 eV too low on average. About a fifth of the library was added after this comparison: most of its magnets, ordered alloys and semimetals, every crystal of over 24 atoms, and those with Pr, Nd or a noble gas. Eleven electron barriers with those metals, seven of them Cr's, were then 0.77 eV off, or 0.43 without Cr on BN, which was 2.2 eV too low. Three more were stopped unfinished.", "properties": {"electron barrier": {"bar": "missed, with an error in a change of substrate of 0.63 eV, against a bar of 0.40 and 1.31 for predicting no change", "least_change_taken_as_resolved": "0.65 eV"}, "hole barrier": {"bar": "missed, with an error in a change of substrate of 0.80 eV, against a bar of 0.40 and 1.71 for predicting no change", "least_change_taken_as_resolved": "0.8 eV"}}, "failed": {"a barrier's change between two metals on one substrate": "an error of 0.44 eV, against a bar of 0.40 and 0.38 for predicting no change", "work of separation": "an error in a change of 1.04 J/m², against a bar of 0.45 and 0.54 for predicting no change"}}, "warnings": ["Nothing tests whether the two crystals would react, or whether this interface could be grown. Other faces, endings or oxygen contents can give very different values."], "caution": "Some of these results are doubtful; see the notes after them.", "substrate": {"formula": "Cu2ZnGeSe4", "space_group": "I-42m", "lattice_lengths_A": [5.562, 5.562, 11.136], "face": "(103)", "cells_in_the_ending": 1, "outer_planes_before_relaxing": "Se, Ge at 0.4 Å, Se at 0.9 Å, Cu at 1.2 Å", "hse06_gap_eV": 0.8, "spin_orbit_coupling_included": true, "bare_ionisation_energy_eV": 5.47, "bare_electron_affinity_eV": 4.67}, "film": {"formula": "Cr2AlC", "space_group": "P6_3/mmc", "lattice_lengths_A": [2.824, 2.824, 12.603], "face": "(0001)", "cells_in_the_ending": 1, "outer_planes_before_relaxing": "Cr, C at 1.1 Å, Cr at 2.1 Å", "bare_work_function_eV": 4.72}, "fit": "8 cells of Cr₂AlC(0001) on 1 of Cu₂ZnGeSe₄(103), with [11-20] along [010], in 55.8 Å² and 128 atoms; the film is strained by +2.5% and −1.5% in the plane and −0.5% along its normal", "values": {"electron_barrier_eV": 0.25, "hole_barrier_eV": 0.55, "work_of_separation_J_per_m2": 2.89, "shortest_distance_across_A": 2.34, "interface_dipole_eV": -0.2}, "standard_errors": {"work_of_separation_J_per_m2": 0.03, "electron_barrier_eV": 0.24, "hole_barrier_eV": 0.24, "interface_dipole_eV": 0.18}, "definitions": {"electron_barrier_eV": "The substrate's conduction edge less the Fermi level.", "hole_barrier_eV": "The Fermi level less the substrate's valence edge.", "work_of_separation_J_per_m2": "The energy to part the interface into two relaxed slabs, with the film still strained.", "shortest_distance_across_A": "The shortest distance between an atom of the substrate and one of the film.", "interface_dipole_eV": "How far joining raises the film's levels against the substrate's, from where a common vacuum level puts them.", "standard_errors": "Rough allowances for tied endings, a field in a slab or charge in r²SCAN's bands. They aren't statistical, and leave out the method's own error."}, "search": ["the learned potential PET-MAD, with D3's dispersion, relaxed 64 placings of 4 pairs of endings, and has a work of separation of 2.86 J/m² for this one", "Cu₂ZnGeSe₄ ends, before relaxing and in one cell of its face, in Se, Ge at 0.4 Å, Se at 0.9 Å, Cu at 1.2 Å", "Cr₂AlC ends, before relaxing and in one cell of its face, in Cr, C at 1.1 Å, Cr at 2.1 Å"], "other_endings": ["in the same DFT with Cu₂ZnGeSe₄ ending in Cu, Se at 0.4 Å, Zn at 0.8 Å, Se at 1.2 Å, which ranks 0.07 J/m² behind: electron barrier −0.02 eV, hole barrier 0.81 eV, dipole +0.16 eV and work of separation 2.83 J/m²", "in the same DFT with Cr₂AlC ending in Al, Cr at 2.1 Å, which ranks 1.15 J/m² behind: electron barrier 0.36 eV, hole barrier 0.44 eV, dipole −0.50 eV and work of separation 1.75 J/m²", "another pair of endings ties with the first, in this ranking or in the potential's alone, so its values could have come first"], "bonding": "shortest distance across 2.34 Å (Cr–Se, the film's atom first); contacts within 1.17 times their covalent radii and 0.7 Å of both atoms' shortest: Cr–Se 16.1 per nm² at 2.34–2.52 Å, Cr–Ge 5.4 per nm² at 2.35–2.51 Å, Cr–Cu 5.4 per nm² at 2.56–2.71 Å", "structure": {"cell_A": [[5.562, 0.0, 0.0], [-2.781, 10.03, 0.0], [0.0, 0.0, 50.4]], "symbols": "Cu Se Zn Se Cu Se Ge Se Cu Se Zn Se Cu Se Ge Se Cu Se Zn Se Cu Se Ge Se Cu Se Zn Se Cu Se Ge Se Cu Se Zn Se Cu Se Ge Se Cu Se Zn Se Cu Se Ge Se Cu Se Zn Se Cu Se Ge Se Cu Se Zn Se Cu Se Ge Se Al Cr C Cr Al Cr C Cr Al Cr C Cr Al Cr C Cr Al Cr C Cr Al Cr C Cr Al Cr C Cr Al Cr C Cr Al Cr C Cr Al Cr C Cr Al Cr C Cr Al Cr C Cr Al Cr C Cr Al Cr C Cr Al Cr C Cr Al Cr C Cr", "substrate_atoms": 64, "positions_from_the_learned_potential_A": [[0.12, 6.47, 7.8], [1.7, 5.04, 7.15], [0.5, 3.1, 8.13], [1.6, 1.13, 7.53], [-2.48, 9.87, 8.86], [-1.55, 7.57, 8.8], [2.86, 5.47, 9.19], [4.11, 3.45, 9.59], [2.45, 1.58, 9.7], [1.32, 9.82, 10.35], [0.03, 7.76, 10.7], [1.41, 5.75, 11.11], [-0.02, 3.86, 11.44], [1.37, 1.95, 11.82], [-0.0, 0.02, 12.25], [-1.42, 8.12, 12.69], [2.78, 6.19, 13.02], [4.2, 4.31, 13.38], [2.78, 2.33, 13.79], [4.2, 0.36, 14.2], [-0.0, 8.51, 14.56], [1.36, 6.58, 14.9], [-0.0, 4.65, 15.34], [1.36, 2.71, 15.78], [-0.0, 0.79, 16.11], [-1.36, 8.94, 16.47], [2.78, 6.96, 16.88], [-1.36, 4.98, 17.29], [2.78, 3.1, 17.65], [4.14, 1.18, 17.98], [-0.0, 9.27, 18.42], [1.36, 7.34, 18.86], [-0.0, 5.41, 19.2], [1.42, 3.53, 19.56], [-0.0, 1.56, 19.97], [-1.36, 9.61, 20.38], [2.78, 7.73, 20.74], [-1.42, 5.8, 21.07], [2.78, 3.87, 21.51], [4.14, 1.94, 21.95], [2.78, 0.01, 22.28], [1.42, 8.16, 22.64], [-0.0, 6.18, 23.05], [1.42, 4.2, 23.47], [-0.0, 2.32, 23.83], [1.36, 0.4, 24.16], [2.78, 8.5, 24.6], [-1.42, 6.56, 25.04], [2.78, 4.64, 25.37], [4.15, 2.69, 25.68], [2.65, 0.84, 26.26], [1.4, 8.91, 26.58], [0.17, 6.93, 26.8], [1.31, 4.9, 27.17], [-0.37, 3.25, 27.8], [1.17, 1.27, 28.33], [2.73, 9.21, 28.56], [-1.45, 7.21, 28.56], [3.33, 4.85, 28.5], [4.44, 1.91, 30.84], [1.6, 2.03, 30.6], [1.65, 8.72, 30.79], [-1.04, 7.05, 30.84], [2.61, 4.55, 30.83], [1.54, 2.01, 43.25], [0.15, 2.85, 41.08], [1.54, 3.69, 40.03], [1.54, 2.03, 38.95], [0.15, 2.89, 36.85], [1.58, 2.05, 34.74], [1.51, 3.69, 33.7], [0.11, 2.78, 32.66], [0.15, 9.53, 43.25], [1.54, 0.34, 41.08], [2.93, 1.19, 40.03], [0.15, 9.56, 38.95], [1.55, 0.39, 36.86], [0.17, 9.57, 34.77], [2.94, 1.17, 33.66], [1.54, 0.35, 32.68], [4.32, 2.01, 43.25], [2.93, 2.85, 41.08], [4.32, 3.69, 40.03], [4.32, 2.03, 38.95], [2.93, 2.89, 36.86], [4.3, 2.03, 34.75], [4.31, 3.7, 33.68], [2.95, 2.88, 32.58], [-2.63, 9.53, 43.25], [4.32, 0.34, 41.08], [0.15, 1.19, 40.03], [-2.63, 9.56, 38.95], [4.32, 0.39, 36.87], [-2.61, 9.57, 34.8], [0.16, 1.17, 33.71], [4.35, 0.27, 32.63], [-1.24, 7.03, 43.25], [2.93, 7.87, 41.08], [-1.24, 8.71, 40.03], [-1.24, 7.05, 38.95], [2.93, 7.9, 36.87], [-1.23, 7.06, 34.76], [-1.22, 8.72, 33.7], [2.93, 7.93, 32.65], [1.54, 7.03, 43.25], [0.15, 7.87, 41.08], [1.54, 8.71, 40.03], [1.54, 7.05, 38.95], [0.14, 7.9, 36.87], [1.53, 7.04, 34.78], [1.57, 8.7, 33.81], [0.21, 7.9, 32.64], [2.93, 4.52, 43.25], [1.54, 5.36, 41.08], [2.93, 6.2, 40.03], [2.93, 4.54, 38.95], [1.53, 5.38, 36.86], [2.93, 4.53, 34.77], [2.92, 6.23, 33.71], [1.53, 5.34, 32.72], [0.15, 4.52, 43.25], [-1.24, 5.36, 41.08], [0.15, 6.2, 40.03], [0.15, 4.54, 38.95], [-1.25, 5.39, 36.86], [0.11, 4.55, 34.73], [0.12, 6.22, 33.68], [-1.34, 5.4, 32.6]], "relaxed_positions_A": [[0.12, 6.47, 7.8], [1.7, 5.04, 7.15], [0.5, 3.1, 8.13], [1.6, 1.13, 7.53], [-2.48, 9.87, 8.86], [-1.55, 7.57, 8.8], [2.86, 5.47, 9.19], [4.11, 3.45, 9.59], [2.45, 1.58, 9.7], [1.32, 9.82, 10.35], [0.03, 7.76, 10.7], [1.41, 5.75, 11.11], [-0.02, 3.86, 11.44], [1.37, 1.95, 11.82], [0.0, 0.02, 12.25], [-1.42, 8.12, 12.69], [2.78, 6.19, 13.02], [4.2, 4.31, 13.38], [2.78, 2.33, 13.79], [4.2, 0.36, 14.2], [0.0, 8.51, 14.56], [1.36, 6.58, 14.9], [0.0, 4.65, 15.34], [1.36, 2.71, 15.78], [0.0, 0.79, 16.11], [-1.36, 8.94, 16.47], [2.78, 6.96, 16.88], [-1.36, 4.98, 17.29], [2.78, 3.1, 17.65], [4.14, 1.18, 17.98], [0.0, 9.27, 18.42], [1.36, 7.34, 18.86], [0.0, 5.41, 19.2], [1.42, 3.53, 19.56], [0.0, 1.56, 19.97], [-1.36, 9.61, 20.38], [2.78, 7.73, 20.74], [-1.42, 5.8, 21.07], [2.78, 3.87, 21.51], [4.14, 1.94, 21.95], [2.78, 0.01, 22.28], [1.42, 8.16, 22.64], [0.0, 6.18, 23.05], [1.42, 4.2, 23.47], [0.0, 2.32, 23.83], [1.36, 0.4, 24.16], [2.78, 8.5, 24.6], [-1.42, 6.56, 25.04], [2.78, 4.64, 25.37], [4.15, 2.7, 25.66], [2.65, 0.87, 26.24], [1.38, 8.93, 26.56], [0.13, 6.97, 26.82], [1.29, 4.94, 27.17], [-0.36, 3.26, 27.78], [1.21, 1.33, 28.33], [2.82, 9.28, 28.42], [-1.5, 7.23, 28.58], [3.33, 4.84, 28.45], [4.49, 1.94, 30.84], [1.63, 2.04, 30.59], [1.61, 8.7, 30.82], [-1.12, 7.09, 30.88], [2.68, 4.57, 30.83], [1.53, 2.01, 43.24], [0.14, 2.86, 41.07], [1.53, 3.7, 40.02], [1.54, 2.04, 38.94], [0.15, 2.9, 36.87], [1.57, 2.06, 34.77], [1.52, 3.7, 33.71], [0.12, 2.79, 32.71], [0.14, 9.54, 43.24], [1.53, 0.35, 41.07], [2.93, 1.19, 40.02], [0.15, 9.56, 38.94], [1.54, 0.4, 36.88], [0.14, 9.57, 34.78], [2.94, 1.18, 33.7], [1.53, 0.38, 32.72], [4.31, 2.01, 43.24], [2.93, 2.86, 41.07], [4.32, 3.7, 40.02], [4.32, 2.04, 38.94], [2.93, 2.9, 36.87], [4.31, 2.04, 34.8], [4.31, 3.69, 33.72], [2.98, 2.89, 32.59], [-2.64, 9.54, 43.24], [4.32, 0.35, 41.07], [0.14, 1.19, 40.02], [-2.63, 9.56, 38.94], [4.32, 0.38, 36.87], [-2.62, 9.56, 34.79], [0.15, 1.19, 33.76], [4.34, 0.34, 32.63], [-1.25, 7.03, 43.24], [2.93, 7.87, 41.07], [-1.25, 8.71, 40.02], [-1.24, 7.05, 38.94], [2.93, 7.91, 36.87], [-1.24, 7.05, 34.78], [-1.22, 8.73, 33.7], [2.91, 7.93, 32.68], [1.53, 7.03, 43.24], [0.14, 7.87, 41.07], [1.53, 8.71, 40.02], [1.54, 7.05, 38.94], [0.15, 7.91, 36.87], [1.53, 7.05, 34.79], [1.54, 8.72, 33.8], [0.19, 7.89, 32.66], [2.92, 4.52, 43.24], [1.53, 5.36, 41.07], [2.93, 6.21, 40.02], [2.93, 4.54, 38.94], [1.53, 5.4, 36.87], [2.92, 4.54, 34.8], [2.93, 6.22, 33.74], [1.56, 5.35, 32.74], [0.14, 4.52, 43.24], [-1.25, 5.36, 41.07], [0.14, 6.21, 40.02], [0.15, 4.54, 38.94], [-1.24, 5.4, 36.86], [0.12, 4.55, 34.75], [0.14, 6.22, 33.68], [-1.33, 5.41, 32.64]], "largest_force_eV_per_A": 0.021}, "notes_on_the_results": {"known_limit": "The crystals have begun to react or mix, which the values include, where atoms have lost at least half of their shortest bonds to their own crystal and are bonded to the other: 1 Se of Cu₂ZnGeSe₄ (from Cu to Cr). Against measurements of liquid metals on crystals with a gap, this method's works of separation did worse than predicting no change. They are those of ideal, clean faces, and can be many times the measured ones, above all on diamond, SiC and nitrides. Where a line on other endings gives only their values, their warnings weren't printed. Such an ending may have a field, charge in its bands, next to no gap or rearranged atoms, as about half of those in a test of junctions did. Our DFT code often warns that a k-mesh, which is shifted off Γ, lacks the crystal's symmetry. For 107 bulk crystals with that warning, the HSE06 gaps were within 0.1 eV of VASP's. Its effect on the slabs is untested.", "warnings": ["The Fermi level has reached r²SCAN's own conduction band, whose carriers hold it back, so the barriers are less sure. The edges are read just behind the relaxed atoms.", "The interface has rearranged, moving an atom of Se in Cu₂ZnGeSe₄ by 1.9 Å. The work includes that, and another search could end elsewhere."]}, "run_times": ["structure search with the learned potential PET-MAD and D3 (128 atoms): 362 s on 16 vCPUs (AMD EPYC).", "r²SCAN+rVV10 potentials and edges of a bulk crystal in our DFT code (8 atoms): 9 s on 16 vCPUs (Intel Xeon).", "HSE06 band edges of a bulk crystal in our DFT code (8 atoms): 12 s on 16 vCPUs (AMD EPYC).", "r²SCAN+rVV10 relaxation of a slab in our DFT code, 7 runs (64 to 128 atoms): 42 to 893 s each on 16 vCPUs (AMD EPYC).", "r²SCAN+rVV10 single point of a slab in our DFT code, 7 runs (64 to 128 atoms): 46 to 487 s each on 16 vCPUs (AMD EPYC, Intel Xeon)."]}